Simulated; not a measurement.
{"formula": "Mg6MnN5", "space_group": "P6_3/mcm", "property": "effective masses", "method": {"name": "r²SCAN without spin–orbit coupling or phonons, as the bare bands' conductivity masses, averaged over each edge's carriers at 300 K", "program": "The DFT code and BoltzTraP2 26.3.1", "known_error": "We have no test on magnets or on bands as narrow as its holes', whose masses depend strongly on the functional, and whose real carriers often hop as small polarons."}, "notes": ["A carrier's mass is the harmonic mean over directions.", "The distance to the next band is the least at one k-point, among the states within 0.1 eV of the edge.", "The moments are held in their order, which a real crystal may have lost at 300 K. Another order, even of nearly the same energy, can halve or double a heavy mass.", "Values are capped at 50 mₑ. A heavier mass is only rough, and the interpolation's noise can make it far too light.", "Coordinates of k are in the reciprocal axes of the conventional cell.", "The remaining notes are on the crystal's structure and ground state.", "r²SCAN can choose the wrong magnetic order, or give one to a crystal that really has none."], "caution": "Some of these results are doubtful; see the notes after them.", "structure": {"cell": {"a": 5.569, "c": 10.917}, "sites": [["Mg", "12k", 0.407, 0, 0.1157], ["Mn", "2a", 0, 0, 0.25], ["N", "4d", "1/3", "2/3", 0], ["N", "6g", 0.6878, 0, 0.25]], "relaxed_in": "r²SCAN", "starting_structure": "a guess, made by putting other elements into another crystal's structure, and relaxing or resizing it with learned potentials"}, "values": {"electron_mass_mₑ": 1.3, "electron_masses_by_direction_mₑ": {"in the ab plane": 1.4, "along c": 1.1}, "electron_density_of_states_mass_mₑ": 1.1, "effective_density_of_conduction_states_at_300_K_per_cm3": 2.9e+19, "conduction_bottom_at": "Γ", "distance_to_the_next_conduction_band_of_its_spin_eV": 0.64, "hole_mass_mₑ": 27, "hole_masses_by_direction_mₑ": {"in the ab plane": 20, "along c": "over 50"}, "hole_density_of_states_mass_mₑ": 24, "effective_density_of_valence_states_at_300_K_per_cm3": 3e+21, "valence_top_at": "L", "distance_to_the_next_valence_band_of_its_spin_eV": 0.0}, "ground_state": {"method": "r²SCAN", "program": "dft", "energy_above_hull_meV_per_atom": 100, "magnetic_order": "antiferromagnetic"}, "notes_on_the_results": {"notes": ["Holes, whose edge lies at L: 19.8 mₑ in the ab plane and 87 along c, with a harmonic mean of 26.7. Their density-of-states mass, with all bands and valleys, is 24.3 mₑ. At the edge's own wavevector, the next band of its spin lies 0.10 eV lower. Among the states within 0.1 eV of the edge, that vertical distance falls to zero.", "HSE06 puts the valence top near k = (0.25, 0, 0.5), so the holes' masses may differ from these.", "The remaining notes are on the crystal's structure and ground state.", "Without a U, the gap in r²SCAN of a compound with moments on an open d shell can be several times too narrow."]}, "run_times": {"this_property": ["r²SCAN single point with band energies, 6 runs (24 atoms, 196 k-points, spin-polarised): from 20 s (bands at 1 k-point) to 2.0 min (bands at 320 k-points) on 16 vCPUs (AMD EPYC), summing to 6.0 min.", "BoltzTraP2, band interpolation and Boltzmann transport (24 atoms, 10 bands, 264 irreducible k-points): 7 s on 4 vCPUs (AMD EPYC).", "Together these used 97 vCPU-minutes."]}}